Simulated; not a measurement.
{"material": "LuCd2", "structure_type": "space group P6/mmm", "space_group": "P6/mmm (191)", "method": "Plane-wave PAW DFT, on a perfect, fully ordered crystal. r²SCAN, PBEsol and RPBE each relaxed it at 0 K within its space group, and searched its primitive cell for a lower electronic or magnetic state. Each keeps its own lattice. The main method is r²SCAN, whose lattice and moments any further method takes, with no such search. Spin–orbit coupling is left out unless it's named. The values are thermal means at 295 K over the interpolated bands' Fermi surface, of both spins. ρλ is the resistivity times the mean free path if every state has the same path, and at equal specularity and reflection a lower one usually means that walls and grain boundaries cost less. Its mean is that of the mean conductivity. The ballistic conductance is per area of the named plane. Sheets are counted in the double-zone scheme where the space group sticks bands together. These values have no lab check of their own.", "conventional_cell_by_method": {"r²SCAN": {"a_A": 4.8725, "c_A": 3.3672}, "PBEsol": {"a_A": 4.8436, "c_A": 3.2925}, "RPBE": {"a_A": 5.0102, "c_A": 3.4183}}, "primitive_cell_in_r²SCAN": {"vectors_A": [[4.8725, 0.0, 0.0], [-2.4362, 4.2197, 0.0], [0.0, 0.0, 3.3672]], "fractional_sites": [["Lu", 0.0, 0.0, 0.0], ["Cd", 0.3333, 0.6667, 0.5], ["Cd", 0.6667, 0.3333, 0.5]]}, "doubts": ["Some of these results are doubtful; see the notes after them."], "by_method": {"r²SCAN": {"rho_lambda_1e-16_ohm_m2": {"along a": 13.2, "along c": 7.57, "mean": 10.6}, "ballistic_conductance_1e15_S_m2": {"(0001)": 0.827, "(10-10)": 0.586, "(11-20)": 0.604, "(10-11)": 0.798, "mean over all planes": 0.71}, "area_of_both_spins_per_A2": 29.0, "mean_speed_1e5_m_s": 8.01, "states_per_eV_and_atom": 0.576}, "PBEsol": {"rho_lambda_1e-16_ohm_m2": {"along a": 13.4, "along c": 7.29, "mean": 10.5}, "ballistic_conductance_1e15_S_m2": {"(0001)": 0.848, "(10-10)": 0.579, "(11-20)": 0.595, "(10-11)": 0.815, "mean over all planes": 0.717}, "area_of_both_spins_per_A2": 29.2, "mean_speed_1e5_m_s": 7.55, "states_per_eV_and_atom": 0.58}, "RPBE": {"rho_lambda_1e-16_ohm_m2": {"along a": 13.1, "along c": 8.06, "mean": 10.8}, "ballistic_conductance_1e15_S_m2": {"(0001)": 0.786, "(10-10)": 0.584, "(11-20)": 0.602, "(10-11)": 0.77, "mean over all planes": 0.693}, "area_of_both_spins_per_A2": 28.3, "mean_speed_1e5_m_s": 7.58, "states_per_eV_and_atom": 0.623}, "r²SCAN with spin–orbit coupling": {"rho_lambda_1e-16_ohm_m2": {"along a": 13.1, "along c": 7.68, "mean": 10.6}, "ballistic_conductance_1e15_S_m2": {"(0001)": 0.817, "(10-10)": 0.585, "(11-20)": 0.604, "(10-11)": 0.791, "mean over all planes": 0.706}, "area_of_both_spins_per_A2": 28.8, "mean_speed_1e5_m_s": 7.97, "states_per_eV_and_atom": 0.577}, "LAK": {"rho_lambda_1e-16_ohm_m2": {"along a": 13.1, "along c": 7.68, "mean": 10.6}, "ballistic_conductance_1e15_S_m2": {"(0001)": 0.82, "(10-10)": 0.588, "(11-20)": 0.606, "(10-11)": 0.79, "mean over all planes": 0.706}, "area_of_both_spins_per_A2": 28.8, "mean_speed_1e5_m_s": 8.08, "states_per_eV_and_atom": 0.583}, "TASK": {"rho_lambda_1e-16_ohm_m2": {"along a": 13.1, "along c": 7.88, "mean": 10.7}, "ballistic_conductance_1e15_S_m2": {"(0001)": 0.8, "(10-10)": 0.584, "(11-20)": 0.602, "(10-11)": 0.778, "mean over all planes": 0.699}, "area_of_both_spins_per_A2": 28.5, "mean_speed_1e5_m_s": 8.91, "states_per_eV_and_atom": 0.528}, "HSE06": {"rho_lambda_1e-16_ohm_m2": {"along a": 13.0, "along c": 7.72, "mean": 10.6}, "ballistic_conductance_1e15_S_m2": {"(0001)": 0.816, "(10-10)": 0.589, "(11-20)": 0.608, "(10-11)": 0.789, "mean over all planes": 0.707}, "area_of_both_spins_per_A2": 28.8, "mean_speed_1e5_m_s": 9.04, "states_per_eV_and_atom": 0.524}}, "mean_rho_lambda": {"range_across_methods_as_percent_of_their_mean": 3.4, "over_copper's_in_the_same_functional": {"r²SCAN": 1.61, "PBEsol": 1.6, "RPBE": 1.56, "r²SCAN with spin–orbit coupling": 1.61, "LAK": 1.61, "TASK": 1.63, "HSE06": 1.61}}, "sheets_in_r²SCAN_at_0_K_with_at_least_1_percent_of_the_area": [{"copies": 1, "form": "open", "percent_of_the_area": 37.0, "mean_speed_1e5_m_s": 8.46}, {"copies": 1, "form": "open", "percent_of_the_area": 34.0, "mean_speed_1e5_m_s": 7.45}, {"copies": 1, "form": "open", "percent_of_the_area": 19.0, "mean_speed_1e5_m_s": 7.09}, {"copies": 1, "form": "closed, around holes", "percent_of_the_area": 9.4, "mean_speed_1e5_m_s": 9.81}], "percent_of_the_projected_states_within_0.1_eV_of_the_Fermi_level_in_r²SCAN": {"Lu s": 3, "Lu p": 4, "Lu d": 69, "Cd s": 3, "Cd p": 19, "Cd d": 2}, "notes_on_the_results": {"doubts": ["In r²SCAN, PBEsol, RPBE and r²SCAN with spin–orbit coupling the program warned that its phonons hadn't converged with their meshes.", "Its lattice has imaginary harmonic phonons at 295 K in r²SCAN and r²SCAN with spin–orbit coupling, of up to 3.8i meV. Whether the real crystal keeps this structure wasn't calculated."]}, "run_times": ["r²SCAN relaxation of the crystal, with a search for lower electronic states, in the DFT code (3 atoms): 24 s on 32 vCPUs (AMD EPYC).", "PBEsol relaxation of the crystal, with a search for lower electronic states, in the DFT code (3 atoms): 21 s on 32 vCPUs (AMD EPYC).", "RPBE relaxation of the crystal, with a search for lower electronic states, in the DFT code (3 atoms): 39 s on 32 vCPUs (AMD EPYC).", "r²SCAN Fermi surface, in the DFT code (3 atoms): 17 s on 16 vCPUs (Intel Xeon).", "PBEsol Fermi surface, in the DFT code (3 atoms): 15 s on 16 vCPUs (Intel Xeon).", "RPBE Fermi surface, in the DFT code (3 atoms): 8 s on 16 vCPUs (Intel Xeon 6975P-C).", "r²SCAN with spin–orbit coupling Fermi surface, in the DFT code (3 atoms): 18 s on 16 vCPUs (AMD EPYC).", "LAK Fermi surface, in the DFT code (3 atoms): 10 s on 16 vCPUs (Intel Xeon 6975P-C).", "TASK Fermi surface, in the DFT code (3 atoms): 15 s on 16 vCPUs (Intel Xeon).", "HSE06 Fermi surface, in the DFT code (3 atoms): 38 s on 16 vCPUs (Intel Xeon 6975P-C)."]}